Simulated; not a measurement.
{"formula": "Zr6VTe2", "space_group": "P-62m", "property": "plasma frequency and Fermi velocity", "method": {"name": "r²SCAN", "program": "The DFT code and BoltzTraP2 26.3.1", "known_error": "In our tests on 28 metals, its plasma frequencies missed the measured ones by 13% in the median and were mostly too high, most of all in the magnets Fe and FeSn, at 1.7 and 2.6 times the measured."}, "notes": ["BoltzTraP2 interpolated the bands from 133 irreducible k-points. The sums over the Fermi surface are at 300 K, without spin–orbit coupling. The plasma frequency is Drude's, unscreened. All electrons are taken to have one mean free path λ, which isn't calculated. Correlations that make electrons heavier are left out.", "These are the figures of the magnetic order that is given, and can change much with that order."], "caution": "The crystal's structure or ground state is in some doubt; see the notes after the results.", "values": {"plasma_frequency_eV": 2.04, "rms_fermi_velocity_1e5_m_per_s": 2.88, "resistivity_times_mean_free_path_1e-16_ohm_m2": 35.6, "lowest_plasma_frequency_eV": 1.43, "highest_plasma_frequency_eV": 2.89, "resistivity_times_mean_free_path_along_best_axis_1e-16_ohm_m2": 18.2, "resistivity_times_mean_free_path_along_worst_axis_1e-16_ohm_m2": 68.2}, "structure": {"cell": {"a": 7.776, "c": 3.755}, "sites": [["Zr", "3f", 0.4081, 0, 0], ["Zr", "3g", 0.7554, 0, 0.5], ["V", "1a", 0, 0, 0], ["Te", "2d", "1/3", "2/3", 0.5]], "relaxed_in": "r²SCAN", "starting_structure": "a guess, made by putting other elements into another crystal's structure, and relaxing or resizing it with learned potentials"}, "ground_state": {"method": "r²SCAN", "program": "dft", "energy_above_hull_meV_per_atom": 15, "magnetic_order": "antiferromagnetic"}, "notes_on_the_results": {"notes": ["The plasma frequency is 1.43 eV in the ab plane and 2.89 along c, with a root mean square of 2.04. On their own k-mesh, these sums have 0.42 states per eV and atom at the Fermi level.", "The resistivity times λ is 68.2 × 10⁻¹⁶ Ω m² in the ab plane and 18.2 along c, with a harmonic mean of 35.6.", "The remaining notes are on the crystal's structure and ground state.", "Only some starts reach its moments, and DFT often gives such a metal moments that the real one lacks, so this one's may not be real."]}, "run_times": {"this_property": ["r²SCAN single point with band energies, 5 runs (18 atoms, 7×7×7 k-mesh, spin-polarised): from 43 s (bands at 28 k-points) to 3.0 min (bands at 320 k-points) on 16 vCPUs (AMD EPYC), summing to 9.0 min.", "BoltzTraP2, band interpolation and Boltzmann transport, 3 runs (18 atoms, 22 bands): from 5 s (28 irreducible k-points) to 7 s (133 irreducible k-points) on 4 vCPUs (AMD EPYC), summing to 17 s.", "Together these used 2.4 vCPU-hours."]}}